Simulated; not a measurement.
{"material": "Pnma SnS(100) on R-3m Bi₂Te₃(0001)", "family": "junctions of semiconductors and insulators", "design": {"substrate": "Bi2Te3", "film": "SnS", "fit": 1}, "method": "One abrupt interface between two stoichiometric slabs in vacuum, at 0 K, with the film strained to the substrate. Indices are on the axes of each space group's standard setting. Each crystal was relaxed beforehand in r²SCAN+rVV10 in VASP. The learned potential PET-MAD ranked its faces and endings, and with D3 chose the arrangement, and but for magnetic metals and some other magnets set the film's thinning and inner displacements and each slab's far face, which DFT holds as they are. r²SCAN+rVV10 in our DFT code (PAW, 480 eV, dipole correction) relaxed up to 6 Å on each side of the interface, and the same atoms of each slab alone, for up to three pairs of endings. The values are those of the pair with the highest work of separation less the cost of its two cuts, which is the potential's less what the bare slabs gain in DFT. Band edges are those of the unstrained bulk crystals in HSE06, plus any spin–orbit shift, lined up by the atoms' potentials in each slab's middle, and followed to the interface along any field there. The spin–orbit shifts of Bi₂Te₃ are HSE06's own, on that build. They're how far the whole zone's edges move, against the mean potential, when the coupling is turned on. The spin–orbit shifts of SnS are from r²SCAN in VASP.", "check_against_measurements": {"summary": "The valence offsets were compared with published measurements on 103 pairs, whatever face was measured, and the conduction offsets on 40, many of them derived from measured gaps. They were 0.91 and 0.93 eV off (root mean square). Half of the valence offsets were within 0.38 eV, but 19 missed by over 1 eV, and the worst by 3.9 eV. Sorted afterwards, those with a face that is said to be made neutral by a partly filled plane, or with a warning of a field, did no better than predicting no change, and those with a gap of over 6 eV were about 1.2 eV off. The work and the dipole are unchecked. About a fifth of the library was added after this comparison: most of its magnets, ordered alloys and semimetals, every crystal of over 24 atoms, and those with Pr, Nd or a noble gas.", "properties": {"valence offset": {"bar": "missed, with a mean error in a change of 0.92 eV, against a bar of 0.35 and 1.76 for predicting no change", "least_change_taken_as_resolved": "0.95 eV"}, "conduction offset": {"bar": "missed, with a mean error in a change of 0.70 eV, against a bar of 0.35 and 1.42 for predicting no change", "least_change_taken_as_resolved": "0.95 eV"}}}, "known_limit": "Our DFT code often warns that a k-mesh, which is shifted off Γ, lacks the crystal's symmetry. For 107 bulk crystals with that warning, the HSE06 gaps were within 0.1 eV of VASP's. Its effect on the slabs is untested.", "warnings": ["Nothing tests how far the two crystals would react in time, or whether this interface could be grown. Other faces, endings or oxygen contents can give very different values."], "caution": "Some of these results are doubtful; see the notes after them.", "substrate": {"formula": "Bi2Te3", "space_group": "R-3m", "lattice_lengths_A": [4.393, 4.393, 31.582], "face": "(0001)", "cells_in_the_ending": 1, "outer_planes_before_relaxing": "Te, Bi at 1.7 Å", "on_the_relaxed_bare_face": "each element's outermost atom lies at a depth of 0.0 Å for Te and 1.7 Å for Bi", "hse06_gap_eV": 0.08, "r2scan_rvv10_gap_without_spin_orbit_coupling_eV": 0.72, "spin_orbit_coupling_included": true, "bare_ionisation_energy_eV": 5.3, "bare_electron_affinity_eV": 5.22}, "film": {"formula": "SnS", "space_group": "Pnma", "lattice_lengths_A": [11.164, 3.962, 4.426], "face": "(100)", "cells_in_the_ending": 1, "outer_planes_before_relaxing": "Sn, S at 0.3 Å, S at 2.6 Å, Sn at 2.9 Å", "on_the_relaxed_bare_face": "each element's outermost atom lies at a depth of 0.0 Å for Sn and 0.4 Å for S", "note": "The lattice lengths are the unstrained crystal's, and the bare levels the strained film's.", "hse06_gap_eV": 1.13, "r2scan_rvv10_gap_without_spin_orbit_coupling_eV": 1.05, "spin_orbit_coupling_included": true, "bare_ionisation_energy_eV": 4.64, "bare_electron_affinity_eV": 3.51}, "fit": "2 cells of SnS(100) on 2 of Bi₂Te₃(0001), with [001] along [1-210], in 33.4 Å² and 62 atoms; the film is strained by −0.7% and −4.0% in the plane and +1.8% along its normal", "values": {"valence_offset_eV": null, "conduction_offset_eV": null, "work_of_separation_J_per_m2": 0.34, "shortest_distance_across_A": 3.66, "interface_dipole_eV": null, "alignment": null}, "standard_errors": {}, "definitions": {"valence_offset_eV": "The film's valence edge less the substrate's.", "conduction_offset_eV": "The film's conduction edge less the substrate's.", "work_of_separation_J_per_m2": "The energy to part the interface into two relaxed slabs, with the film still strained.", "shortest_distance_across_A": "The shortest distance between an atom of the substrate and one of the film.", "interface_dipole_eV": "How far joining raises the film's levels against the substrate's, from where a common vacuum level puts them."}, "search": ["the learned potential PET-MAD, with D3's dispersion, relaxed 32 placings, and has a work of separation of 0.34 J/m² for this one", "Bi₂Te₃ ends, before relaxing and in one cell of its face, in Te, Bi at 1.7 Å", "SnS ends, before relaxing and in one cell of its face, in Sn, S at 0.3 Å, S at 2.6 Å, Sn at 2.9 Å"], "other_endings": [], "bonding": "shortest distance across 3.66 Å (S–Te, the film's atom first); contacts within 1.17 times their covalent radii and 0.7 Å of both atoms' shortest: none", "structure": {"cell_A": [[4.393, 0.0, 0.0], [0.0, 7.609, 0.0], [0.0, 0.0, 67.2]], "symbols": "Te Bi Te Bi Te Te Bi Te Bi Te Te Bi Te Bi Te Te Bi Te Bi Te Te Bi Te Bi Te Te Bi Te Bi Te Sn S S Sn Sn S S Sn Sn S S Sn Sn S S Sn Sn S S Sn Sn S S Sn Sn S S Sn Sn S S Sn", "substrate_atoms": 30, "positions_from_the_learned_potential_A": [[0.01, 0.0, 7.69], [2.2, 1.27, 9.39], [0.0, 2.54, 11.46], [0.0, 0.0, 13.49], [2.2, 1.27, 15.21], [0.0, 2.54, 18.22], [2.2, 3.8, 19.94], [2.2, 1.27, 21.98], [0.0, 2.54, 24.02], [2.2, 3.8, 25.74], [2.2, 1.27, 28.75], [4.39, 2.54, 30.47], [4.39, 7.61, 32.53], [2.2, 1.27, 34.56], [4.39, 2.53, 36.28], [2.2, 3.81, 7.69], [0.01, 5.08, 9.39], [2.2, 6.34, 11.46], [2.2, 3.8, 13.49], [4.39, 5.07, 15.21], [2.2, 6.34, 18.22], [4.39, 7.61, 19.94], [4.39, 5.07, 21.98], [2.2, 6.34, 24.02], [4.39, 7.61, 25.74], [0.0, 5.07, 28.75], [2.2, 6.34, 30.47], [2.19, 3.81, 32.53], [4.38, 5.05, 34.56], [2.19, 6.34, 36.27], [1.33, 2.5, 59.51], [3.95, 0.6, 59.13], [1.74, 2.5, 56.93], [3.51, 0.6, 56.57], [0.06, 2.5, 53.82], [1.83, 0.6, 53.46], [4.02, 2.51, 51.21], [2.26, 0.6, 50.85], [1.22, 2.48, 48.14], [3.85, 0.58, 47.78], [1.65, 2.48, 45.52], [3.42, 0.58, 45.17], [0.01, 2.48, 42.46], [1.77, 0.57, 42.1], [3.99, 2.48, 39.92], [2.19, 0.59, 39.48], [1.33, 6.31, 59.51], [3.95, 4.41, 59.13], [1.74, 6.31, 56.93], [3.51, 4.4, 56.57], [0.06, 6.3, 53.82], [1.83, 4.41, 53.46], [4.02, 6.31, 51.21], [2.26, 4.4, 50.85], [1.22, 6.29, 48.14], [3.85, 4.38, 47.78], [1.65, 6.28, 45.52], [3.42, 4.39, 45.17], [4.39, 6.29, 42.41], [1.77, 4.38, 42.09], [3.98, 6.28, 39.85], [2.2, 4.37, 39.47]], "relaxed_positions_A": [[0.01, 0.0, 7.69], [2.2, 1.27, 9.39], [0.0, 2.54, 11.46], [0.0, 0.0, 13.49], [2.2, 1.27, 15.21], [0.0, 2.54, 18.22], [2.2, 3.8, 19.94], [2.2, 1.27, 21.98], [0.0, 2.54, 24.02], [2.2, 3.8, 25.74], [2.2, 1.27, 28.75], [4.39, 2.54, 30.47], [4.39, 7.6, 32.52], [2.2, 1.26, 34.56], [4.4, 2.52, 36.29], [2.2, 3.81, 7.69], [0.01, 5.08, 9.39], [2.2, 6.34, 11.46], [2.2, 3.8, 13.49], [4.39, 5.07, 15.21], [2.2, 6.34, 18.22], [4.39, 7.61, 19.94], [4.39, 5.07, 21.98], [2.2, 6.34, 24.02], [4.39, 7.61, 25.74], [0.0, 5.07, 28.75], [2.2, 6.34, 30.47], [2.19, 3.8, 32.52], [4.39, 5.05, 34.56], [2.19, 6.33, 36.27], [1.29, 2.5, 59.52], [3.9, 0.6, 59.13], [1.69, 2.5, 56.94], [3.47, 0.6, 56.57], [0.02, 2.5, 53.82], [1.78, 0.6, 53.46], [3.98, 2.51, 51.21], [2.21, 0.6, 50.85], [1.17, 2.49, 48.14], [3.8, 0.58, 47.78], [1.61, 2.48, 45.53], [3.37, 0.58, 45.17], [0.02, 2.48, 42.48], [1.78, 0.57, 42.06], [3.98, 2.48, 39.93], [2.19, 0.6, 39.48], [1.29, 6.31, 59.52], [3.9, 4.41, 59.13], [1.69, 6.31, 56.94], [3.47, 4.41, 56.57], [0.02, 6.3, 53.82], [1.78, 4.41, 53.46], [3.98, 6.31, 51.21], [2.21, 4.4, 50.85], [1.17, 6.29, 48.14], [3.8, 4.38, 47.78], [1.61, 6.28, 45.53], [3.37, 4.39, 45.17], [4.39, 6.29, 42.41], [1.78, 4.39, 42.05], [3.97, 6.29, 39.82], [2.2, 4.36, 39.46]], "largest_force_eV_per_A": 0.021}, "notes_on_the_results": {"warnings": ["Spin–orbit coupling may close or invert Bi₂Te₃'s gap, so its edges may be out by a few tenths of an eV.", "The comparison with measurements had no search of the whole zone, and took every spin–orbit shift from r²SCAN, so it doesn't test how the edges of Bi₂Te₃ and SnS are found here."], "why_null": "Values of valence_offset_eV, conduction_offset_eV, interface_dipole_eV and alignment that aren't known to be sound are left out."}, "run_times": ["structure search with the learned potential PET-MAD and D3 (62 atoms): 117 s on 16 vCPUs (AMD EPYC).", "r²SCAN+rVV10 potentials and edges of a bulk crystal in our DFT code, 2 runs (5 to 8 atoms): 7 to 8 s each on 16 vCPUs (AMD EPYC, Intel Xeon).", "HSE06 band edges of a bulk crystal in our DFT code, 2 runs (5 to 8 atoms): 10 to 20 s each on 16 vCPUs (AMD EPYC, Intel Xeon).", "r²SCAN+rVV10 relaxation of a slab in our DFT code, 3 runs (30 to 62 atoms): 27 to 97 s each on 16 vCPUs (AMD EPYC, Intel Xeon).", "r²SCAN+rVV10 single point of a slab in our DFT code, 3 runs (30 to 62 atoms): 36 to 550 s each on 16 vCPUs (AMD EPYC, Intel Xeon).", "HSE06 band edges of Bi₂Te₃, at listed points and over the zone, in our DFT code (5 atoms): 14 s on 16 vCPUs (AMD EPYC).", "HSE06 band edges of Bi₂Te₃ over the zone, without and with spin–orbit coupling, each started from r²SCAN, in our DFT code (5 atoms): 174 s on 16 vCPUs (Intel Xeon).", "HSE06 band edges of SnS, at listed points and over the zone, in our DFT code (8 atoms): 13 s on 16 vCPUs (AMD EPYC)."]}